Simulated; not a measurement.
{"property": "ideal tensile strength", "host": "Ru", "host_structure": "hcp", "load": "tension along [0 0 0 1]", "guest": "Ir on 1 of 16 Ru sites", "cell": "Ru15Ir", "series": ["The ideal strength of hcp Ru in tension along [0 0 0 1], with a guest on 1 of 16 Ru sites", "The ideal strength of hcp Ru in tension along [0 0 0 1], by its share of Ir on Ru sites"], "definition": "The crystal is stretched along [0 0 0 1], which is z, with its atoms and the other five stresses relaxed. The x axis is along [2 -1 -1 0]. The guests form an ordered, neutral superlattice, whether or not so much would dissolve. Its planes of guests can set the peak, so a random solution's strength may be quite different. The ideal strength is the first peak of the true stress against the engineering strain, along a path that keeps the cell's periodicity and the symmetry that the load leaves. It is an upper bound for a crystal with no defects, and real ones usually fail far below it.", "method": "r²SCAN, PBEsol and RPBE each relaxed the crystal and followed its own path, in VASP 6.6.1 (a patched build), in a cell of 16 atoms with 486 k-points and Methfessel–Paxton smearing of 0.2 eV. All values are from plane waves to 600 eV and the PAW datasets Ru_sv_GW and Ir_sv_GW. Stresses were corrected for the basis's Pulay stress. An optimiser of ours relaxed whatever the load's symmetry leaves free, until what was left should change the stress by about 1% or 0.02 GPa, though a point, even the peak, can be some 6% high where the crystal is about to give way. The highest point was then nudged, within that symmetry, and relaxed again more tightly. A fall of under 2% or 0.12 GPa isn't counted as a peak. The peak is the highest calculated point, so its strain can be off by half a step, and its stress can be about 2% low. The runs had no spin, and at the highest stress a start from parallel moments found no lower state. With no load, the cell was also relaxed from a shake, which found nothing over 0.015 eV lower. The pure host that it's compared with was followed in the same supercell, with only the symmetry of the guest's site, so that it too can give way by a soft phonon that those allow. The pure host's path, on its own usual k-mesh, was tested near its highest stress, and further back if it was unstable there. The test took the phonons by finite displacements (Phonopy), at the 18 wavevectors of a supercell of 36 atoms with 216 k-points, and long waves in every direction from the elastic constants under that stress. It misses instabilities at other wavevectors, and any that has healed by that strain. Wavevectors are in the conventional cell's reciprocal vectors. There is no spin–orbit coupling, zero-point motion or temperature.", "known_errors": "Values of this sort haven't been checked against measurements. In a sample of cases, a finer k-mesh with less smearing moved most peaks by under 1%, but several metals' by up to 7%. Where a curve pauses, the mesh can also decide whether that pause counts as the first peak, and so change the value severalfold. Single points in a second code, our DFT code, on the same structures gave most peak stresses within 2%, and all over 1 GPa within 6%. A metal's first slope is less certain than its peak. In tests of a metal with a guest, the finer mesh moved changes from the pure host of under 20% by up to 2 percentage points, so a smaller change means little.", "peak_stress_GPa": {"r2SCAN": 44.2, "PBEsol": 46.6, "RPBE": 39.1}, "strain_at_the_peak_percent": {"r2SCAN": 11.0, "PBEsol": 11.5, "RPBE": 11.2}, "how_the_path_ends": {"r2SCAN, PBEsol and RPBE": "The stress passes through a smooth peak."}, "earlier_instability": "Whether a distortion that the path forbids sets in earlier wasn't tested. In r²SCAN, in the pure host, the path becomes unstable at about 7.2% strain and 34.7 GPa, which is 65% of its highest stress of 53.2 in its own cell, by a soft phonon at q = (0, 0.333, 0). So the guest's cell may not reach its peak either.", "pure_host_peak_stress_on_the_same_k_points_GPa": {"r2SCAN": 45.5, "PBEsol": 47.7, "RPBE": 39.8}, "agreement_on_the_change": "A method is within 2 percentage points of zero, so the sign is unsure. The methods span 1.1 percentage points, or 47% of their mean size.", "unstrained_crystal": {"space_group": "P-6m2 (187)", "conventional_cell_to_which_the_indices_refer_as_a_mean_over_the_supercell": {"r2SCAN": {"a_ang": 2.705, "c_ang": 4.268, "gamma": 120.0}, "PBEsol": {"a_ang": 2.693, "c_ang": 4.255, "gamma": 120.0}, "RPBE": {"a_ang": 2.736, "c_ang": 4.318, "gamma": 120.0}}, "volume_that_the_guest_adds_good_to_about_1_r2SCAN_ang3": 0.6, "structure_r2SCAN": {"cell_ang": [[5.411, 0.0, 0.0], [-2.705, 4.686, 0.0], [0.0, 0.0, 8.537]], "atoms_ang": ["Ru 1.357 0.779 3.211", "Ru 0.000 1.562 5.335", "Ru 1.357 0.779 7.459", "Ru -1.352 3.905 1.067", "Ru 0.000 3.128 3.211", "Ru -1.351 3.906 5.335", "Ru 0.000 3.128 7.459", "Ru 2.705 1.561 1.067", "Ru 4.054 0.779 3.211", "Ru 2.705 1.560 5.335", "Ru 4.054 0.779 7.459", "Ru 1.352 3.905 1.067", "Ru 2.705 3.124 3.208", "Ru 1.351 3.906 5.335", "Ru 2.705 3.124 7.463", "Ir 0.000 1.562 1.067"]}}, "path_r2SCAN": {"columns": ["strain_percent", "stress_GPa", "energy_meV_per_atom", "volume_change_percent", "strain_along_x_percent", "strain_along_y_percent", "the_Ru–Ru_bond_that_stretches_most_ang"], "rows": ["0.0 | 0.0 | 0.0 | 0.0 | 0.0 | 0.0 | 2.651", "1.0 | 5.79 | 2.4 | 0.5 | -0.2 | -0.2 | 2.667", "2.5 | 14.0 | 14.7 | 1.4 | -0.5 | -0.5 | 2.692", "5.0 | 26.4 | 56.7 | 3.0 | -1.0 | -1.0 | 2.736", "7.5 | 36.8 | 122.1 | 4.7 | -1.3 | -1.3 | 2.782", "8.8 | 41.1 | 162.1 | 5.5 | -1.5 | -1.5 | 2.812", "10.0 | 43.7 | 205.5 | 6.3 | -1.7 | -1.7 | 2.893", "11.0 | 44.2 | 241.2 | 6.9 | -1.9 | -1.9 | 2.966", "12.5 | 43.7 | 294.5 | 7.8 | -2.1 | -2.1 | 3.063", "15.0 | 42.1 | 380.5 | 9.0 | -2.6 | -2.6 | 3.16"]}, "path_PBEsol_strain_percent_and_stress_GPa": "0.0 0.03; 1.0 6.0; 2.5 14.4; 5.0 27.2; 7.5 37.9; 10.0 46.0; 10.3 45.7; 10.6 46.2; 10.9 45.7; 11.2 46.5; 11.5 46.6; 11.8 46.6; 12.5 46.3; 15.0 45.3", "path_RPBE_strain_percent_and_stress_GPa": "0.0 0.0; 1.0 5.16; 2.5 12.4; 5.0 23.4; 7.5 32.5; 8.8 36.2; 10.0 38.6; 10.4 38.6; 11.2 39.1; 12.5 39.0; 15.0 37.7", "at_the_highest_stress_r2SCAN": {"space_group": "P-6m2 (187)", "stresses_xx_yy_zz_yz_xz_xy_GPa_tension_positive": [0.0, 0.0, 44.2, 0.0, 0.0, 0.0], "bonds_in_the_cell_with_their_lengths_unstrained_and_here_ang": ["6 Ru–Ru: 2.65 to 2.97", "12 Ru–Ru: 2.63 to 2.84", "6 Ru–Ru: 2.64 to 2.85", "12 Ru–Ru: 2.65 to 2.80", "6 Ru–Ir: 2.66 to 2.80", "6 Ru–Ru: 2.64 to 2.69", "3 Ru–Ru: 2.71 to 2.68", "3 more sets", "6 Ru–Ru: 2.70 to 2.65", "3 Ru–Ru: 2.71 to 2.64", "3 Ru–Ru: 2.70 to 2.63"], "structure": {"cell_ang": [[5.31, 0.0, 0.0], [-2.655, 4.599, 0.0], [0.0, 0.0, 9.476]], "atoms_ang": ["Ru 1.328 0.766 3.522", "Ru 0.000 1.533 5.922", "Ru 1.328 0.766 8.322", "Ru -1.334 3.828 1.184", "Ru 0.000 3.066 3.522", "Ru -1.314 3.840 5.922", "Ru 0.000 3.066 8.322", "Ru 2.655 1.541 1.184", "Ru 3.982 0.766 3.522", "Ru 2.655 1.517 5.922", "Ru 3.982 0.766 8.322", "Ru 1.334 3.828 1.184", "Ru 2.655 3.066 3.728", "Ru 1.314 3.840 5.922", "Ru 2.655 3.066 8.116", "Ir 0.000 1.533 1.184"]}}, "run_times": ["r²SCAN relaxation of the crystal, in VASP, 2 runs (2 atoms): 38 to 491 s each on 16 vCPUs (AMD EPYC).", "r²SCAN relaxations of the crystal with its guest, in VASP (16 atoms): 3,607 s on 32 vCPUs (AMD EPYC).", "r²SCAN relaxations along the path, in VASP, 12 runs (16 atoms): 1,283 to 2,746 s each on 32 vCPUs (AMD EPYC, Intel Xeon).", "r²SCAN relaxations along the path, in VASP (2 atoms): 994 s on 16 vCPUs (AMD EPYC).", "r²SCAN phonons and stiffness of the unstrained crystal, in VASP (36 atoms): 9,406 s on 32 vCPUs (AMD EPYC).", "r²SCAN phonons and stiffness of the strained crystal, in VASP, 4 runs (36 atoms): 5,567 to 13,178 s each on 32 vCPUs (AMD EPYC, Intel Xeon).", "r²SCAN relaxation of the crystal, in VASP (16 atoms): 401 s on 32 vCPUs (Intel Xeon).", "r²SCAN single point at the peak, and a trial of moments, in VASP (16 atoms): 1,432 s on 32 vCPUs (AMD EPYC).", "PBEsol relaxation of the crystal, in VASP, 2 runs (16 atoms): 356 to 425 s each on 32 vCPUs (AMD EPYC, Intel Xeon).", "PBEsol relaxations along the path, in VASP, 12 runs (16 atoms): 1,202 to 2,103 s each on 32 vCPUs (AMD EPYC, Intel Xeon).", "RPBE relaxation of the crystal, in VASP, 2 runs (16 atoms): 313 to 653 s each on 32 vCPUs (AMD EPYC).", "RPBE relaxations along the path, in VASP, 11 runs (16 atoms): 819 to 2,026 s each on 32 vCPUs (AMD EPYC, Intel Xeon)."]}